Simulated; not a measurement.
{"formula": "Li5TcN4", "space_group": "Pmmn", "property": "Bader charges", "method": {"name": "r²SCAN, with Bader's analysis of the density", "program": "our DFT code", "known_error": "In our tests on over 100 crystals, our DFT code's and VASP's mean charges of an element differed by 0.01 e in the median, and by about 0.3 e at most, in perchlorates, where our DFT code's match a calculation with all the electrons."}, "notes": ["A Bader charge is not an oxidation state: in a salt it's usually smaller, and in an alloy it also counts how the atoms share the space.", "Our own script averages the atoms' charges, and gives any maximum of the density on a bond between two like atoms of a non-metal or metalloid to those atoms.", "The remaining notes are on the crystal's structure and ground state.", "The gap in r²SCAN is typically 20 to 30% too narrow, by our tests."], "structure": {"origin_choice": 2, "cell": {"a": 6.568, "b": 6.653, "c": 4.857}, "sites": [["Li", "2a", 0.25, 0.25, 0.1967], ["Li", "8g", 0.0116, 0.5504, 0.2551], ["Tc", "2b", 0.25, 0.75, 0.7774], ["N", "4e", 0.25, 0.522, 0.9803], ["N", "4f", 0.5205, 0.25, 0.4256]], "relaxed_in": "r²SCAN", "starting_structure": "a guess, made by putting other elements into another crystal's structure, and relaxing or resizing it with learned potentials"}, "values": {"mean_charges_e": {"Li": 0.87, "Tc": 1.92, "N": -1.57}, "mean_basin_volumes_Å3": {"Li": 3.2, "Tc": 12.2, "N": 19.5}}, "ground_state": {"method": "r²SCAN", "program": "our DFT code", "energy_above_hull_meV_per_atom": 0, "magnetic_order": "none"}, "run_times": {"this_property": ["Our DFT code, r²SCAN single point with Bader charges (20 atoms, 200 k-points): 15 s on 4 vCPUs (Intel Xeon)."]}}